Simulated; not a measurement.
{"material": "R-3m NaInS₂(10-14) on R-3m Bi₂GeTe₄(0001)", "family": "junctions of semiconductors and insulators", "design": {"substrate": "Bi2GeTe4", "film": "NaInS2", "fit": 1}, "method": "One abrupt interface between two stoichiometric slabs in vacuum, at 0 K, with the film strained to the substrate. Indices are on the axes of each space group's standard setting. Each crystal was relaxed beforehand in r²SCAN+rVV10 in VASP. The learned potential PET-MAD ranked its faces and endings, and with D3 chose the arrangement, and but for magnetic metals and some other magnets set the film's thinning and inner displacements and each slab's far face, which DFT holds as they are. r²SCAN+rVV10 in our DFT code (PAW, 480 eV, dipole correction) relaxed up to 6 Å on each side of the interface, and the same atoms of each slab alone, for up to three pairs of endings. The values are those of the pair with the highest work of separation less the cost of its two cuts, which is the potential's less what the bare slabs gain in DFT. Band edges are those of the unstrained bulk crystals in HSE06, plus any spin–orbit shift, lined up by the atoms' potentials in each slab's middle, and followed to the interface along any field there. The spin–orbit shifts of Bi₂GeTe₄ are HSE06's own, on that build. They're how far the whole zone's edges move, against the mean potential, when the coupling is turned on. The spin–orbit shifts of NaInS₂ are from r²SCAN in VASP.", "check_against_measurements": {"summary": "The valence offsets were compared with published measurements on 103 pairs, whatever face was measured, and the conduction offsets on 40, many of them derived from measured gaps. They were 0.91 and 0.93 eV off (root mean square). Half of the valence offsets were within 0.38 eV, but 19 missed by over 1 eV, and the worst by 3.9 eV. Sorted afterwards, those with a face that is said to be made neutral by a partly filled plane, or with a warning of a field, did no better than predicting no change, and those with a gap of over 6 eV were about 1.2 eV off. The work and the dipole are unchecked. About a fifth of the library was added after this comparison: most of its magnets, ordered alloys and semimetals, every crystal of over 24 atoms, and those with Pr, Nd or a noble gas.", "properties": {"valence offset": {"bar": "missed, with a mean error in a change of 0.92 eV, against a bar of 0.35 and 1.76 for predicting no change", "least_change_taken_as_resolved": "0.95 eV"}, "conduction offset": {"bar": "missed, with a mean error in a change of 0.70 eV, against a bar of 0.35 and 1.42 for predicting no change", "least_change_taken_as_resolved": "0.95 eV"}}}, "known_limit": "Our DFT code often warns that a k-mesh, which is shifted off Γ, lacks the crystal's symmetry. For 107 bulk crystals with that warning, the HSE06 gaps were within 0.1 eV of VASP's. Its effect on the slabs is untested.", "warnings": ["Nothing tests how far the two crystals would react in time, or whether this interface could be grown. Other faces, endings or oxygen contents can give very different values."], "caution": "Some of these results are doubtful; see the notes after them.", "substrate": {"formula": "Bi2GeTe4", "space_group": "R-3m", "lattice_lengths_A": [4.333, 4.333, 42.277], "face": "(0001)", "cells_in_the_ending": 1, "outer_planes_before_relaxing": "Te, Bi at 1.7 Å", "on_the_relaxed_bare_face": "each element's outermost atom lies at a depth of 0.0 Å for Te, 1.7 Å for Bi and 5.5 Å for Ge", "hse06_gap_eV": 0.11, "r2scan_rvv10_gap_without_spin_orbit_coupling_eV": 0.88, "spin_orbit_coupling_included": true, "bare_ionisation_energy_eV": 5.12, "bare_electron_affinity_eV": 5.01}, "film": {"formula": "NaInS2", "space_group": "R-3m", "lattice_lengths_A": [3.808, 3.808, 19.697], "face": "(10-14)", "cells_in_the_ending": 1, "outer_planes_before_relaxing": "NaInS₂, NaInS₂ at 2.8 Å", "on_the_relaxed_bare_face": "each element's outermost atom lies at a depth of 0.0 Å for S, 0.2 Å for Na and 0.5 Å for In", "note": "The lattice lengths are the unstrained crystal's, and the bare levels the strained film's.", "hse06_gap_eV": 2.8, "r2scan_rvv10_gap_without_spin_orbit_coupling_eV": 2.29, "spin_orbit_coupling_included": true, "bare_ionisation_energy_eV": 6.12, "bare_electron_affinity_eV": 3.32}, "fit": "4 cells of NaInS₂(10-14) on 7 of Bi₂GeTe₄(0001), with [1-210] along [10-10], in 113.8 Å² and 210 atoms; the film is strained by −1.5% and −4.0% in the plane and +2.0% along its normal", "values": {"valence_offset_eV": -0.84, "conduction_offset_eV": 1.85, "work_of_separation_J_per_m2": 0.3, "shortest_distance_across_A": 3.32, "interface_dipole_eV": 0.16, "alignment": "straddling (type I), with the lower conduction edge in Bi₂GeTe₄ and the higher valence edge in Bi₂GeTe₄"}, "standard_errors": {}, "definitions": {"valence_offset_eV": "The film's valence edge less the substrate's.", "conduction_offset_eV": "The film's conduction edge less the substrate's.", "work_of_separation_J_per_m2": "The energy to part the interface into two relaxed slabs, with the film still strained.", "shortest_distance_across_A": "The shortest distance between an atom of the substrate and one of the film.", "interface_dipole_eV": "How far joining raises the film's levels against the substrate's, from where a common vacuum level puts them."}, "search": ["the learned potential PET-MAD, with D3's dispersion, relaxed 32 placings, and has a work of separation of 0.32 J/m² for this one", "Bi₂GeTe₄ ends, before relaxing and in one cell of its face, in Te, Bi at 1.7 Å", "NaInS₂ ends, before relaxing and in one cell of its face, in NaInS₂, NaInS₂ at 2.8 Å"], "other_endings": [], "bonding": "shortest distance across 3.32 Å (Na–Te, the film's atom first); contacts within 1.17 times their covalent radii and 0.7 Å of both atoms' shortest: Na–Te 2.6 per nm² at 3.32–3.54 Å", "structure": {"cell_A": [[0.0, 7.504, 0.0], [-15.164, -3.752, 0.0], [0.0, 0.0, 60.48]], "symbols": "Te Bi Te Ge Te Bi Te Te Bi Te Ge Te Bi Te Te Bi Te Ge Te Bi Te Te Bi Te Ge Te Bi Te Te Bi Te Ge Te Bi Te Te Bi Te Ge Te Bi Te Te Bi Te Ge Te Bi Te Te Bi Te Ge Te Bi Te Te Bi Te Ge Te Bi Te Te Bi Te Ge Te Bi Te Te Bi Te Ge Te Bi Te Te Bi Te Ge Te Bi Te Te Bi Te Ge Te Bi Te Te Bi Te Ge Te Bi Te S Na In S S Na In S S Na In S S Na In S S Na In S S Na In S S Na In S S Na In S S Na In S S Na In S S Na In S S Na In S S Na In S S Na In S S Na In S S Na In S S Na In S S Na In S S Na In S S Na In S S Na In S S Na In S S Na In S S Na In S S Na In S S Na In S S Na In S S Na In S", "substrate_atoms": 98, "positions_from_the_learned_potential_A": [[-10.83, 1.25, 7.56], [-15.16, -3.75, 9.3], [-13.0, 2.5, 11.41], [-10.83, 1.25, 13.04], [-15.16, 3.75, 14.69], [-13.0, 2.5, 16.78], [-10.83, 1.25, 18.53], [-10.83, 3.75, 21.65], [-13.0, 2.5, 23.4], [-10.83, 1.25, 25.49], [-13.0, 0.0, 27.14], [-13.01, 2.51, 28.77], [-10.82, 1.27, 30.88], [-13.0, 0.01, 32.61], [-6.5, 1.25, 7.56], [-10.83, 3.75, 9.3], [-8.66, 2.5, 11.41], [-6.5, 1.25, 13.04], [-10.83, 3.75, 14.69], [-8.67, 2.5, 16.78], [-6.5, 1.25, 18.53], [-6.5, 3.75, 21.65], [-8.67, 2.5, 23.4], [-6.5, 1.25, 25.49], [-8.67, -0.0, 27.14], [-8.67, 2.49, 28.76], [-6.49, 1.26, 30.87], [-8.69, -0.0, 32.6], [-8.66, 5.0, 7.56], [-12.99, 0.0, 9.3], [-10.83, -1.25, 11.41], [-8.67, 5.0, 13.04], [-13.0, -0.0, 14.69], [-10.83, -1.25, 16.78], [-8.67, 5.0, 18.53], [-8.67, -0.0, 21.65], [-10.83, -1.25, 23.4], [-8.67, 5.0, 25.49], [-10.83, 3.75, 27.14], [-10.82, -1.25, 28.77], [-8.69, 5.03, 30.88], [-10.82, 3.76, 32.62], [-2.16, 1.25, 7.56], [-6.49, 3.75, 9.3], [-4.33, 2.5, 11.41], [-2.17, 1.25, 13.04], [-6.5, 3.75, 14.69], [-4.33, 2.5, 16.78], [-2.17, 1.25, 18.53], [-2.17, 3.75, 21.65], [-4.33, 2.5, 23.4], [-2.17, 1.25, 25.49], [-4.33, -0.0, 27.14], [-4.33, 2.49, 28.79], [-2.16, 1.27, 30.88], [-4.35, 0.0, 32.62], [-4.33, 5.0, 7.56], [-8.66, 0.0, 9.3], [-6.5, -1.25, 11.41], [-4.33, 5.0, 13.04], [-8.67, -0.0, 14.69], [-6.5, -1.25, 16.78], [-4.33, 5.0, 18.53], [-4.33, -0.0, 21.65], [-6.5, -1.25, 23.4], [-4.33, 5.0, 25.49], [-6.5, 3.75, 27.14], [-6.5, -1.25, 28.77], [-4.35, 5.02, 30.89], [-6.49, 3.76, 32.61], [-12.99, -2.5, 7.56], [-2.16, 3.75, 9.3], [-15.16, -1.25, 11.41], [-13.0, -2.5, 13.04], [-2.17, 3.75, 14.69], [-15.16, -1.25, 16.78], [-13.0, -2.5, 18.53], [-13.0, -0.0, 21.65], [-15.16, -1.25, 23.4], [-13.0, -2.5, 25.49], [0.0, 0.0, 27.14], [-0.0, 2.48, 28.78], [-13.01, -2.49, 30.86], [-15.14, 3.75, 32.6], [-15.16, 1.25, 7.56], [-4.33, 0.0, 9.3], [-2.16, 6.26, 11.41], [-15.16, 1.25, 13.04], [-4.33, -0.0, 14.69], [-2.17, 6.25, 16.78], [-15.16, 1.25, 18.53], [-0.0, 7.5, 21.65], [-2.17, 6.25, 23.4], [-15.16, 1.25, 25.49], [-2.17, 3.75, 27.14], [-2.16, 6.26, 28.77], [-15.16, 1.27, 30.89], [-2.17, 3.77, 32.61], [-6.89, 5.64, 52.92], [-8.94, 3.76, 52.74], [-12.84, 3.76, 52.45], [-11.01, -1.87, 52.58], [-12.74, 3.76, 49.9], [-7.17, 5.64, 49.95], [-10.91, -1.87, 49.91], [-9.15, 3.76, 49.8], [-10.94, -1.87, 47.22], [-12.95, 3.77, 47.11], [-9.16, 3.77, 47.1], [-7.38, 5.66, 47.0], [-9.18, 3.76, 44.42], [-11.19, -1.86, 44.31], [-7.4, 5.64, 44.31], [-13.2, 3.78, 44.2], [-7.42, 5.63, 41.63], [-9.43, 3.77, 41.52], [-13.22, 3.77, 41.52], [-11.44, -1.85, 41.41], [-13.22, 3.77, 38.81], [-7.62, -1.86, 38.67], [-11.45, -1.86, 38.73], [-9.63, 3.77, 38.72], [-11.36, -1.85, 36.04], [-13.43, 0.02, 35.88], [-9.54, 0.02, 36.17], [-7.89, -1.86, 35.73], [-14.48, 1.89, 52.92], [-1.36, 3.76, 52.74], [-5.26, 3.76, 52.45], [-3.43, 5.64, 52.58], [-5.15, 3.76, 49.9], [-14.75, 1.89, 49.95], [-3.33, 5.64, 49.91], [-1.57, 3.76, 49.8], [-3.36, 5.63, 47.22], [-5.37, 3.77, 47.11], [-1.58, 3.77, 47.1], [-14.96, 1.9, 47.0], [-1.6, 3.76, 44.42], [-3.61, 5.65, 44.31], [-14.98, 1.89, 44.31], [-5.61, 3.78, 44.2], [-15.0, 1.88, 41.63], [-1.85, 3.77, 41.52], [-5.64, 3.77, 41.52], [-3.85, 5.66, 41.41], [-5.64, 3.77, 38.81], [-0.04, 5.65, 38.68], [-3.87, 5.65, 38.72], [-2.05, 3.77, 38.71], [-3.78, 5.66, 36.05], [-5.84, 0.02, 35.85], [-1.96, 0.02, 36.18], [-0.31, 5.65, 35.72], [-6.89, 1.89, 52.92], [-8.94, 0.01, 52.74], [-12.84, 0.01, 52.45], [-11.01, 1.88, 52.58], [-12.74, 0.01, 49.9], [-7.17, 1.89, 49.95], [-10.91, 1.89, 49.91], [-9.15, 0.01, 49.8], [-10.94, 1.88, 47.22], [-12.95, 0.02, 47.11], [-9.16, 0.01, 47.1], [-7.38, 1.9, 47.0], [-9.18, 0.0, 44.42], [-11.19, 1.89, 44.31], [-7.4, 1.89, 44.31], [-13.2, 0.03, 44.2], [-7.42, 1.88, 41.63], [-9.43, 0.02, 41.52], [-13.22, 0.01, 41.52], [-11.44, 1.9, 41.41], [-13.22, 0.02, 38.82], [-7.62, 1.9, 38.68], [-11.45, 1.9, 38.72], [-9.63, 0.02, 38.73], [-11.36, 1.89, 36.05], [-13.42, 3.77, 35.86], [-9.55, 3.77, 36.15], [-7.89, 1.9, 35.71], [-14.48, -1.86, 52.92], [-1.36, 0.01, 52.74], [-5.26, 0.01, 52.45], [-3.43, 1.88, 52.58], [-5.15, 0.01, 49.9], [-14.75, -1.87, 49.95], [-3.33, 1.89, 49.91], [-1.57, 0.01, 49.8], [-3.36, 1.88, 47.22], [-5.37, 0.02, 47.11], [-1.58, 0.01, 47.1], [-14.96, -1.85, 47.0], [-1.6, 0.0, 44.42], [-3.61, 1.89, 44.31], [-14.98, -1.86, 44.31], [-5.61, 0.03, 44.2], [-15.0, -1.87, 41.63], [-1.85, 0.02, 41.52], [-5.64, 0.01, 41.52], [-3.85, 1.9, 41.41], [-5.63, 0.02, 38.81], [-0.04, 1.9, 38.67], [-3.87, 1.9, 38.73], [-2.05, 0.02, 38.73], [-3.78, 1.89, 36.05], [-5.84, 3.77, 35.87], [-1.97, 3.77, 36.14], [-0.31, 1.9, 35.71]], "relaxed_positions_A": [[-10.83, 1.25, 7.56], [-15.16, -3.75, 9.3], [-13.0, 2.5, 11.41], [-10.83, 1.25, 13.04], [-15.16, 3.75, 14.69], [-13.0, 2.5, 16.78], [-10.83, 1.25, 18.53], [-10.83, 3.75, 21.65], [-13.0, 2.5, 23.4], [-10.83, 1.25, 25.49], [-13.0, 0.0, 27.14], [-13.01, 2.51, 28.78], [-10.81, 1.28, 30.87], [-12.99, 0.02, 32.6], [-6.5, 1.25, 7.56], [-10.83, 3.75, 9.3], [-8.66, 2.5, 11.41], [-6.5, 1.25, 13.04], [-10.83, 3.75, 14.69], [-8.67, 2.5, 16.78], [-6.5, 1.25, 18.53], [-6.5, 3.75, 21.65], [-8.67, 2.5, 23.4], [-6.5, 1.25, 25.49], [-8.67, 0.0, 27.14], [-8.67, 2.5, 28.78], [-6.5, 1.27, 30.87], [-8.69, 0.02, 32.6], [-8.66, 5.0, 7.56], [-12.99, 0.0, 9.3], [-10.83, -1.25, 11.41], [-8.67, 5.0, 13.04], [-13.0, 0.0, 14.69], [-10.83, -1.25, 16.78], [-8.67, 5.0, 18.53], [-8.67, 0.0, 21.65], [-10.83, -1.25, 23.4], [-8.67, 5.0, 25.49], [-10.83, 3.75, 27.14], [-10.82, -1.24, 28.78], [-8.69, 5.04, 30.88], [-10.82, 3.77, 32.63], [-2.16, 1.25, 7.56], [-6.49, 3.75, 9.3], [-4.33, 2.5, 11.41], [-2.17, 1.25, 13.04], [-6.5, 3.75, 14.69], [-4.33, 2.5, 16.78], [-2.17, 1.25, 18.53], [-2.17, 3.75, 21.65], [-4.33, 2.5, 23.4], [-2.17, 1.25, 25.49], [-4.33, 0.0, 27.14], [-4.33, 2.5, 28.8], [-2.16, 1.28, 30.87], [-4.34, 0.02, 32.62], [-4.33, 5.0, 7.56], [-8.66, 0.0, 9.3], [-6.5, -1.25, 11.41], [-4.33, 5.0, 13.04], [-8.67, 0.0, 14.69], [-6.5, -1.25, 16.78], [-4.33, 5.0, 18.53], [-4.33, 0.0, 21.65], [-6.5, -1.25, 23.4], [-4.33, 5.0, 25.49], [-6.5, 3.75, 27.14], [-6.5, -1.25, 28.78], [-4.34, 5.02, 30.89], [-6.49, 3.77, 32.6], [-12.99, -2.5, 7.56], [-2.16, 3.75, 9.3], [-15.16, -1.25, 11.41], [-13.0, -2.5, 13.04], [-2.17, 3.75, 14.69], [-15.16, -1.25, 16.78], [-13.0, -2.5, 18.53], [-13.0, 0.0, 21.65], [-15.16, -1.25, 23.4], [-13.0, -2.5, 25.49], [0.0, 0.0, 27.14], [0.0, 2.5, 28.79], [-13.0, -2.49, 30.86], [-15.14, 3.77, 32.6], [-15.16, 1.25, 7.56], [-4.33, 0.0, 9.3], [-2.16, 6.26, 11.41], [-15.16, 1.25, 13.04], [-4.33, 0.0, 14.69], [-2.17, 6.25, 16.78], [-15.16, 1.25, 18.53], [0.0, 7.5, 21.65], [-2.17, 6.25, 23.4], [-15.16, 1.25, 25.49], [-2.17, 3.75, 27.14], [-2.16, 6.27, 28.78], [-15.16, 1.28, 30.89], [-2.18, 3.78, 32.63], [-6.88, 5.64, 52.94], [-8.93, 3.76, 52.76], [-12.82, 3.76, 52.47], [-11.0, -1.87, 52.6], [-12.72, 3.76, 49.91], [-7.15, 5.64, 49.97], [-10.89, -1.87, 49.93], [-9.13, 3.76, 49.82], [-10.92, -1.87, 47.23], [-12.93, 3.77, 47.12], [-9.14, 3.77, 47.12], [-7.36, 5.66, 47.01], [-9.16, 3.76, 44.44], [-11.17, -1.86, 44.33], [-7.38, 5.64, 44.33], [-13.18, 3.78, 44.22], [-7.4, 5.63, 41.64], [-9.41, 3.77, 41.53], [-13.2, 3.77, 41.53], [-11.42, -1.85, 41.42], [-13.22, 3.77, 38.83], [-7.62, -1.86, 38.67], [-11.44, -1.86, 38.73], [-9.63, 3.77, 38.73], [-11.37, -1.85, 36.06], [-13.43, 0.02, 35.89], [-9.55, 0.02, 36.17], [-7.89, -1.86, 35.75], [-14.46, 1.89, 52.94], [-1.34, 3.76, 52.76], [-5.24, 3.76, 52.47], [-3.41, 5.64, 52.6], [-5.14, 3.76, 49.91], [-14.73, 1.89, 49.97], [-3.31, 5.64, 49.93], [-1.55, 3.76, 49.82], [-3.34, 5.63, 47.23], [-5.35, 3.77, 47.12], [-1.56, 3.77, 47.12], [-14.94, 1.9, 47.01], [-1.58, 3.76, 44.44], [-3.59, 5.64, 44.33], [-14.96, 1.89, 44.33], [-5.6, 3.78, 44.22], [-14.98, 1.88, 41.64], [-1.83, 3.77, 41.53], [-5.62, 3.77, 41.53], [-3.84, 5.66, 41.42], [-5.64, 3.77, 38.84], [-0.04, 5.65, 38.68], [-3.86, 5.65, 38.73], [-2.05, 3.77, 38.73], [-3.78, 5.65, 36.06], [-5.84, 0.02, 35.83], [-1.96, 0.02, 36.18], [-0.31, 5.65, 35.76], [-6.88, 1.89, 52.94], [-8.93, 0.01, 52.76], [-12.82, 0.01, 52.47], [-11.0, 1.88, 52.6], [-12.72, 0.01, 49.91], [-7.15, 1.89, 49.97], [-10.89, 1.88, 49.93], [-9.13, 0.01, 49.82], [-10.92, 1.88, 47.23], [-12.93, 0.02, 47.12], [-9.14, 0.01, 47.12], [-7.36, 1.9, 47.01], [-9.16, 0.0, 44.44], [-11.17, 1.89, 44.33], [-7.38, 1.89, 44.33], [-13.18, 0.03, 44.22], [-7.4, 1.88, 41.64], [-9.41, 0.02, 41.53], [-13.2, 0.01, 41.53], [-11.42, 1.9, 41.42], [-13.22, 0.02, 38.84], [-7.62, 1.9, 38.68], [-11.44, 1.9, 38.73], [-9.63, 0.02, 38.74], [-11.37, 1.89, 36.06], [-13.42, 3.77, 35.83], [-9.55, 3.77, 36.15], [-7.9, 1.9, 35.74], [-14.46, -1.87, 52.94], [-1.34, 0.01, 52.76], [-5.24, 0.01, 52.47], [-3.41, 1.88, 52.6], [-5.14, 0.01, 49.91], [-14.73, -1.87, 49.97], [-3.31, 1.88, 49.93], [-1.55, 0.01, 49.82], [-3.34, 1.88, 47.23], [-5.35, 0.02, 47.12], [-1.56, 0.01, 47.12], [-14.94, -1.85, 47.01], [-1.58, 0.0, 44.44], [-3.59, 1.89, 44.33], [-14.96, -1.86, 44.33], [-5.6, 0.03, 44.22], [-14.98, -1.87, 41.64], [-1.83, 0.02, 41.53], [-5.62, 0.01, 41.53], [-3.84, 1.9, 41.42], [-5.63, 0.02, 38.83], [-0.04, 1.9, 38.68], [-3.86, 1.9, 38.73], [-2.04, 0.02, 38.74], [-3.79, 1.89, 36.06], [-5.84, 3.77, 35.88], [-1.97, 3.77, 36.14], [-0.31, 1.9, 35.74]], "largest_force_eV_per_A": 0.053}, "notes_on_the_results": {"warnings": ["Spin–orbit coupling may close or invert Bi₂GeTe₄'s gap, so its edges may be out by a few tenths of an eV.", "The comparison with measurements had no search of the whole zone, and took every spin–orbit shift from r²SCAN, so it doesn't test how the edges of Bi₂GeTe₄ are found here."]}, "run_times": ["structure search with the learned potential PET-MAD and D3 (210 atoms): 377 s on 16 vCPUs (AMD EPYC).", "r²SCAN+rVV10 potentials and edges of a bulk crystal in our DFT code, 2 runs (4 to 7 atoms): 4 to 7 s each on 16 vCPUs (AMD EPYC).", "HSE06 band edges of a bulk crystal in our DFT code, 2 runs (4 to 7 atoms): 7 to 14 s each on 16 vCPUs (AMD EPYC).", "r²SCAN+rVV10 relaxation of a slab in our DFT code, 3 runs (98 to 210 atoms): 52 to 1,134 s each on 16 vCPUs (Intel Xeon).", "r²SCAN+rVV10 single point of a slab in our DFT code (210 atoms): 262 s on 60 vCPUs (Intel Xeon).", "r²SCAN+rVV10 single point of a slab in our DFT code, 2 runs (98 to 112 atoms): 84 to 137 s each on 16 vCPUs (AMD EPYC, Intel Xeon).", "HSE06 band edges of Bi₂GeTe₄, at listed points and over the zone, in our DFT code (7 atoms): 21 s on 16 vCPUs (Intel Xeon).", "HSE06 band edges of Bi₂GeTe₄ over the zone, without and with spin–orbit coupling, each started from r²SCAN, in our DFT code (7 atoms): 93 s on 16 vCPUs (Intel Xeon).", "HSE06 band edges of NaInS₂, at listed points and over the zone, in our DFT code (4 atoms): 10 s on 16 vCPUs (AMD EPYC)."]}